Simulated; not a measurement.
{"series": "A film of wurtzite Al₀.₆₇Sc₀.₃₃N (0001), 8 cation planes thick, at the polar bulk's lattice, between two like electrodes, polarised upwards, with one added H atom in the bottom electrode", "what_changes": "both electrodes", "about": "These values are gathered from the members' own records, and the series may have further members that aren't given here. A pair of members is compared in the methods that have both. The methods disagree on it if two put it in opposite orders, each by more than any stated margin, and it's otherwise too close to tell if one is within that margin. Signs are counted likewise. A percentage is null where the mean size is within the margin. Agreement between methods doesn't show that they're right.", "quantities": [{"quantity": "the energy to make the defect, in eV, against half of H₂", "methods_and_checks": ["Each is a shorted, periodic stack at 0 K, relaxed in r²SCAN+rVV10 in VASP from one domain, with interfaces that the learned potential PET-MAD proposed. The other methods are single points on that structure. The electrodes are strained onto the film, by amounts and in cells that can differ between members. An alloy is one ordered arrangement. A stack with an electrode of pure Fe, Co or Ni has collinear spin, and any other has no spin, even if it's magnetic. A defect can trade electrons with the electrodes, and a charged one is then a sheet of charge, which can cost more than a dilute one would. These energies have no measured values to be checked against. Faces of nearly the same energy can have very different barriers, and the search can miss a lower one. Between HfO₂, Hf₀.₅Zr₀.₅O₂ and ZrO₂ on one electrode, beyond the usual shift between those films, 30% of the barriers differed by over 0.25 eV (14% of their mean), and the worst by 2.5 eV, which can reverse the change on switching. So such a difference may come from the face that was found, and not from the film or electrode."], "members": [{"member": "Pt(111)", "note": "There is one in 55 Å², and the atom is -4.1 Å above the bottom cation plane. Its cell has 55 Å², with an electrode strained by up to 2%.", "r²SCAN+rVV10": 0.26, "PBEsol": 0.17, "LDA": 0.01, "RPBE": 0.48}, {"member": "Ti-ended TiN(111)", "note": "There is one in 55 Å², and the atom is -5.3 Å above the bottom cation plane. Its cell has 55 Å², with an electrode strained by up to 6%.", "r²SCAN+rVV10": 2.57, "PBEsol": 2.45, "LDA": 2.33, "RPBE": 2.7}], "agreement": {"margin": 0.05, "all methods": {"on_each_member's_sign": {"agree": 1, "disagree": 0, "too_close_to_tell": 1}, "on_each_pair's_order": {"agree": 1, "disagree": 0}}, "PBEsol against r²SCAN+rVV10": {"on_each_member's_sign": {"agree": 2, "disagree": 0}, "on_each_pair's_order": {"agree": 1, "disagree": 0}, "mean_difference": -0.105, "mean_absolute_difference_as_percent_of_the_mean_size": 7.4, "mean_absolute_difference_in_changes_between_members_as_percent_of_their_mean_size": 1.3}, "LDA against r²SCAN+rVV10": {"on_each_member's_sign": {"agree": 1, "disagree": 0, "too_close_to_tell": 1}, "on_each_pair's_order": {"agree": 1, "disagree": 0}, "mean_difference": -0.245, "mean_absolute_difference_as_percent_of_the_mean_size": 17.3, "mean_absolute_difference_in_changes_between_members_as_percent_of_their_mean_size": 0.4}, "RPBE against r²SCAN+rVV10": {"on_each_member's_sign": {"agree": 2, "disagree": 0}, "on_each_pair's_order": {"agree": 1, "disagree": 0}, "mean_difference": 0.175, "mean_absolute_difference_as_percent_of_the_mean_size": 12.4, "mean_absolute_difference_in_changes_between_members_as_percent_of_their_mean_size": 3.9}}}]}